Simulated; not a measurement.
{"formula": "Rb3LiPtO4", "space_group": "C2/c", "property": "Bader charges", "method": {"name": "r²SCAN, with Bader's analysis of the density", "program": "our DFT code", "known_error": "In our tests on over 100 crystals, our DFT code's and VASP's mean charges of an element differed by 0.01 e in the median, and by about 0.3 e at most, in perchlorates, where our DFT code's match a calculation with all the electrons."}, "notes": ["Sites are numbered by element in the order of the structure's list, and are given only where an element's atoms differ by 0.05 e or more.", "A Bader charge is not an oxidation state: in a salt it's usually smaller, and in an alloy it also counts how the atoms share the space.", "Our own script averages the atoms' charges, and gives any maximum of the density on a bond between two like atoms of a non-metal or metalloid to those atoms.", "The values leave out spin–orbit coupling.", "The remaining notes are on the crystal's structure and ground state.", "The magnetic orders were compared without spin–orbit coupling, which is strong on Pt, and can change which is lowest.", "r²SCAN can choose the wrong magnetic order, or give one to a crystal that really has none."], "caution": "The crystal's structure or ground state is in some doubt; see the notes after the results.", "values": {"mean_charges_e": {"Rb": 0.84, "Li": 0.88, "Pt": 1.18, "O": -1.14}, "charges_of_unlike_sites_e": {"O1": -1.08, "O2": -1.21}, "mean_basin_volumes_Å3": {"Rb": 24.6, "Li": 2.9, "Pt": 19.6, "O": 16.3}}, "structure": {"cell": {"a": 10.89, "b": 10.127, "c": 6.081, "beta": 105.13}, "sites": [["Rb", "4e", 0, 0.0921, 0.25], ["Rb", "8f", 0.1607, 0.4089, 0.4838], ["Li", "4e", 0, 0.7738, 0.25], ["Pt", "4c", 0.25, 0.25, 0], ["O", "8f", 0.0931, 0.3223, 0.0202], ["O", "8f", 0.1544, 0.1406, 0.7394]], "relaxed_in": "r²SCAN", "starting_structure": "a guess, made by putting other elements into another crystal's structure, and relaxing or resizing it with learned potentials"}, "ground_state": {"method": "r²SCAN", "program": "our DFT code", "energy_above_hull_meV_per_atom": 0, "magnetic_order": "antiferromagnetic", "kind_of_order_is_decided_in_this_method": false}, "notes_on_the_results": {"notes": ["The remaining notes are on the crystal's structure and ground state.", "The magnetic order is undecided, since the lowest states are too close to rank with confidence.", "The gap depends on the order: in r²SCAN and on the same k-points, another state, with a net moment of 2.0 μB per formula unit, has a gap that is 0.16 eV narrower.", "Without a U, the gap in r²SCAN of a compound with moments on an open d shell can be several times too narrow."]}, "run_times": {"this_property": ["Our DFT code, r²SCAN single point with Bader charges (18 atoms, 120 k-points, spin-polarised): 40 s on 16 vCPUs (Intel Xeon)."]}}